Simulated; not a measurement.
{"formula": "GaCr3Se5", "space_group": "C2/m", "property": "phonon spectrum", "method": {"name": "harmonic phonons by finite displacements in r²SCAN", "program": "Our DFT code for the forces and phonopy 4.13 for the interpolation, with our own scripts for the force constants and sums", "known_error": "In our tests of r²SCAN, 11 of 136 crystals with a measured structure had an imaginary mode, and in 7 crystals whose lowest mode was at 20i to 73i cm⁻¹, VASP's lay within 9 cm⁻¹ of it."}, "notes": ["The force constants are from frozen waves at 6 distinct wavevectors, on a superlattice that is at least 7 Å across. The softest waves were calculated again with more k-points.", "The zone's boundary is listed only where a wave doubles the cell.", "The dispersion's lines are in the reciprocal axes of the conventional cell, and run from Γ up to the wave that doubles the primitive cell. A point with * is interpolated, which is least sure for the lowest branches, and can make a real mode imaginary. On a superlattice under 10 Å across, a low mode with * can be off by half or more, as one was in our test of HfVGe. Without the LO–TO splitting, its longitudinal modes may be too low at ζ = 0, and any interpolated point is less sure.", "A negative frequency is an imaginary one.", "Wavevectors q are in the reciprocal axes of the conventional cell.", "The remaining notes are on the crystal's structure and ground state.", "r²SCAN can choose the wrong magnetic order, or give one to a crystal that really has none."], "caution": "Some of these results are doubtful; see the notes after them.", "structure": {"cell": {"a": 20.248, "b": 3.657, "c": 12.726, "beta": 121.9}, "sites": [["Ga", "4i", 0.2152, 0, 0.2733], ["Cr", "2a", 0, 0, 0], ["Cr", "2c", 0, 0, 0.5], ["Cr", "4i", 0.3363, 0, 0.1131], ["Cr", "4i", 0.4823, 0, 0.7227], ["Se", "4i", 0.0748, 0, 0.8902], ["Se", "4i", 0.0941, 0, 0.4226], ["Se", "4i", 0.2477, 0, 0.8823], ["Se", "4i", 0.4163, 0, 0.8456], ["Se", "4i", 0.4228, 0, 0.3489]], "relaxed_in": "r²SCAN", "starting_structure": "a guess, made by putting other elements into another crystal's structure, and relaxing or resizing it with learned potentials"}, "values": {"has_imaginary_modes": true, "most_imaginary_frequency_cm-1": -26, "most_imaginary_at": "Γ", "highest_frequency_cm-1": 296, "optical_frequencies_at_gamma_cm-1": [-26, -20, 32, 49, 53, 61, 65, 69, 73, 78, 79, 94, 98, 104, 112, 116, 118, 120, 131, 137, 139, 143, 146, 151, 153, 157, 160, 165, 166, 169, 174, 182, 204, 216, 219, 228, 230, 232, 235, 236, 241, 247, 249, 251, 266, 268, 277, 282, 286, 286, 295], "frequencies_at_zone_boundary_cm-1": {"q = (0, 0, 1/2)": [-24, -20, 11, 35, 41, 43, 46, 47, 50, 65, 70, 72, 76, 78, 95, 103, 103, 106, 111, 115, 123, 126, 140, 141, 141, 146, 149, 151, 159, 159, 165, 166, 169, 174, 193, 203, 219, 220, 226, 230, 232, 233, 236, 237, 249, 251, 254, 266, 274, 282, 282, 285, 289, 293], "q = (1, 0, 0)": [-23, -22, 19, 35, 40, 46, 47, 51, 54, 65, 74, 77, 84, 87, 89, 97, 104, 108, 111, 117, 119, 127, 136, 138, 138, 143, 148, 149, 155, 161, 165, 168, 169, 178, 190, 210, 216, 216, 229, 230, 232, 234, 234, 237, 248, 251, 261, 265, 268, 278, 282, 286, 288, 296], "q = (1, 0, 1/2)": [-23, -22, 19, 31, 39, 46, 53, 55, 57, 64, 68, 69, 74, 84, 95, 98, 105, 111, 113, 117, 120, 131, 132, 139, 141, 148, 149, 151, 158, 161, 165, 165, 167, 178, 193, 196, 217, 218, 229, 230, 232, 233, 235, 241, 246, 253, 263, 266, 268, 279, 282, 286, 288, 292], "q = (1/2, 1/2, 0)": [11, 16, 58, 61, 63, 67, 87, 94, 95, 104, 109, 109, 110, 116, 120, 121, 125, 127, 132, 134, 139, 141, 141, 148, 149, 150, 153, 156, 157, 165, 172, 174, 180, 182, 189, 196, 214, 217, 224, 224, 228, 232, 234, 239, 242, 242, 247, 250, 255, 261, 265, 269, 273, 296], "q = (1/2, 1/2, 1/2)": [13, 14, 58, 61, 64, 67, 88, 94, 96, 106, 108, 112, 112, 113, 117, 120, 125, 127, 131, 134, 138, 142, 143, 146, 148, 150, 151, 157, 159, 165, 171, 173, 184, 185, 189, 189, 214, 218, 224, 224, 229, 231, 234, 241, 242, 244, 244, 251, 253, 260, 267, 269, 274, 294]}, "dispersion_cm-1": {"(ζ, 0, 0)": {"ζ = 0": [-26, -20, 0, 0, 0, 32, 49, 53, 61, 65, 69, 73, 78, 79, 94, 98, 103, 112, 116, 118, 120, 131, 137, 139, 143, 146, 151, 153, 157, 160, 165, 166, 169, 174, 182, 204, 216, 219, 228, 230, 231, 235, 236, 241, 247, 249, 251, 266, 268, 277, 282, 287, 287, 295], "ζ = 1/2*": [-24, -21, 16, 21, 28, 39, 49, 56, 61, 61, 71, 74, 77, 83, 94, 101, 104, 107, 115, 117, 120, 132, 132, 139, 143, 147, 147, 150, 154, 162, 165, 166, 169, 177, 186, 207, 216, 218, 229, 230, 233, 235, 235, 238, 247, 250, 257, 264, 268, 279, 282, 286, 288, 296], "ζ = 1": [-23, -22, 19, 35, 40, 46, 47, 51, 54, 65, 74, 77, 84, 87, 89, 97, 104, 108, 111, 117, 119, 127, 136, 138, 138, 143, 148, 149, 155, 161, 165, 168, 169, 178, 190, 210, 216, 216, 229, 230, 232, 234, 234, 237, 248, 251, 261, 265, 268, 278, 282, 286, 288, 296]}, "(0, ζ, 0)": {"ζ = 0": [-26, -20, 0, 0, 0, 32, 49, 53, 61, 65, 69, 73, 78, 79, 94, 98, 103, 112, 116, 118, 120, 131, 137, 139, 143, 146, 151, 153, 157, 160, 165, 166, 169, 174, 182, 204, 216, 219, 228, 230, 231, 235, 236, 241, 247, 249, 251, 266, 268, 277, 282, 287, 287, 295], "ζ = 1/2*": [12, 15, 58, 61, 64, 67, 88, 93, 95, 104, 107, 111, 111, 114, 120, 121, 125, 127, 132, 134, 138, 139, 143, 147, 150, 150, 152, 155, 158, 165, 171, 175, 179, 183, 189, 195, 214, 217, 224, 224, 228, 232, 234, 239, 241, 244, 247, 249, 256, 262, 265, 267, 273, 296], "ζ = 1": [-23, -22, 19, 35, 40, 46, 47, 51, 54, 65, 74, 77, 84, 87, 89, 97, 104, 108, 111, 117, 119, 127, 136, 138, 138, 143, 148, 149, 155, 161, 165, 168, 169, 178, 190, 210, 216, 216, 229, 230, 232, 234, 234, 237, 248, 251, 261, 265, 268, 278, 282, 286, 288, 296]}, "(0, 0, ζ)": {"ζ = 0": [-26, -20, 0, 0, 0, 32, 49, 53, 61, 65, 69, 73, 78, 79, 94, 98, 103, 112, 116, 118, 120, 131, 137, 139, 143, 146, 151, 153, 157, 160, 165, 166, 169, 174, 182, 204, 216, 219, 228, 230, 231, 235, 236, 241, 247, 249, 251, 266, 268, 277, 282, 287, 287, 295], "ζ = 1/4*": [-25, -20, 11, 20, 28, 36, 48, 54, 59, 59, 69, 74, 76, 83, 89, 102, 103, 111, 114, 115, 122, 130, 137, 140, 142, 146, 151, 151, 157, 160, 165, 167, 168, 174, 188, 204, 218, 219, 227, 230, 232, 234, 236, 238, 247, 251, 252, 266, 271, 279, 282, 285, 288, 294], "ζ = 1/2": [-24, -20, 11, 35, 41, 43, 46, 47, 50, 65, 70, 72, 76, 78, 95, 103, 103, 106, 111, 115, 123, 126, 140, 141, 141, 146, 149, 151, 159, 159, 165, 166, 169, 174, 193, 203, 219, 220, 226, 230, 232, 233, 236, 237, 249, 251, 254, 266, 274, 282, 282, 285, 289, 293]}}, "density_of_states": {"bin_width_cm-1": 20, "percent_of_modes": [1, 3, 5, 6, 6, 10, 9, 12, 8, 4, 3, 11, 10, 7, 4], "percent_imaginary": 0.9}, "mean_frequency_cm-1": null, "zero_point_energy_meV_per_atom": null, "vibrational_entropy_J_per_K_mol_atoms": null, "isochoric_heat_capacity_J_per_K_mol_atoms": null}, "ground_state": {"method": "r²SCAN", "program": "our DFT code", "energy_above_hull_meV_per_atom": 90, "magnetic_order": "ferromagnetic"}, "notes_on_the_results": {"notes": ["With so small a gap the electrons are smeared by 0.15 eV, as a metal's are, which can put some of them across it.", "The band gap in r²SCAN is too small for Born charges, so the LO–TO splitting is left out near Γ, and the top of each band of modes may be too low. So may the highest frequency, and any gap between the bands may be too wide or not be real.", "There are imaginary modes at 4 of the 6 wavevectors that were calculated. The lowest calculated mode is 26i cm⁻¹ at Γ. It has 87% of its kinetic energy on Ga, and moves the atoms mostly along b. Ga moves furthest. So the crystal would distort at 0 K, unless zero-point motion prevents it. Heat can make such a structure stable, which harmonic phonons can't show.", "The sums over the modes don't count as values, since they need every mode to be real. With every imaginary mode, which is 0.9% of all, taken as a real one of the same size, the sums over the zone give a mean frequency of 160 cm⁻¹, a zero-point energy of 29.8 meV per atom, and at 298 K an entropy of 36.0 and a heat capacity of 23.5 J/(K·mol of atoms).", "The forces are those of its calculated ferromagnetic order at 0 K.", "The remaining notes are on the crystal's structure and ground state.", "Calculated moments can open a gap as narrow as this crystal's in one that is really a metal, as r²SCAN's do in TaSe₂, though a real gap may also be wider."]}, "run_times": {"this_property": ["Our DFT code, r²SCAN single point, 255 runs (spin-polarised): from 44 s (18 atoms, 128 k-points) to 19 min (36 atoms, 160 k-points) on 16 vCPUs, summing to 23 h.", "phonopy, phonon spectrum and thermal properties from given force constants (18 atoms): 2 s on 4 vCPUs (AMD EPYC).", "phonopy, phonon density of states from given force constants (18 atoms): 1 s on 4 vCPUs (AMD EPYC).", "phonopy, phonon dispersion from given force constants (18 atoms): 2 s on 4 vCPUs (AMD EPYC).", "Together these used 370 vCPU-hours."]}}